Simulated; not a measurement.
{"series": "Thermal ALD on W(110) from W(C6H6)2", "what_changes": "the co-reactant", "about": "These values are gathered from the members' own records, and the series may have further members that aren't given here. A pair of members is compared in the methods that have both. The methods disagree on it if two put it in opposite orders, each by more than any stated margin, and it's otherwise too close to tell if one is within that margin. Signs are counted likewise. A percentage is null where the mean size is within the margin. Agreement between methods doesn't show that they're right.", "quantities": [{"quantity": "the lowest temperature at which the film grows, limited or not, in K", "methods_and_checks": ["Our own mean-field simulations of thermal ALD on one face of the film, every 25 °C from 50 to 650 °C, with rate constants from plane-wave DFT: rev-vdW-DF2's structures and vibrations, and each functional's single points. Doses are 10 Pa of the precursor for 2 s and 100 Pa of each co-reactant for 10 s. optB88-vdW is close kin to rev-vdW-DF2, and RPBE has no dispersion, which can give a molecule a false barrier to landing. The model has only the film's own surface and buries free carbon only where a quantity says so, so it can miss the decomposition that ends a real window. It assumes that by-products never return, so that an uphill cycle can run, that a dose of Si or B limits itself, and that just one layer of a compound film can react in a cycle, and mixes freely. It also assumes that H and a co-reactant's own species don't crowd the precursor's, though in DFT's layers they do. Many windows rest on that, so a note gives rev-vdW-DF2's value with shared crowding where it differs. Each cycle has its own list of steps, whose choice can change a carbon-bearing precursor's growth hundreds of times, and decide whether there is any. A full layer can jam, since a step's products need their whole size in it, which can give a false lack of growth. Growth can be very sensitive to those sizes: making one residue 7% smaller cut one cycle's a hundredfold, and giving fragments that differ only in H their own sizes, in place of one, moved some onsets by over 200 K, in several functionals alike. Growth counts as the film's where it's near its composition, the precursor doesn't go on depositing with its residues, and no one foreign solid stays favoured, with over one atom a nm² of its foreign elements on the face, through all the doses (in unlimited growth, the precursor's) of the last cycle, or of most of the last ones where they swing. One usually is after some dose, so a real film may be impure. Growth doesn't count as self-limited where a longer dose of the precursor, or of a co-reactant with Al or Zn, was found to raise the deposit steeply, to several layers. All four functionals put every checked deposition from a halide, a carbonyl or RuO4 too far uphill, by about half of its enthalpy's mean size, so a lack of growth, or etching, may be false even where they agree. This model missed our pass mark against published processes (70% of each outcome right, and temperatures within 50 K, better than guessing their median and 75% in order). So did an earlier version, whose cases guided its changes. It ran at its own doses, on flat faces, and is fitted to no case, but wasn't built blind to any. Growth counted, self-limited or not, at any temperature that the paper tried, unless one foreign solid stayed favoured. The figures are rev-vdW-DF2's. Its new cases are too few for a pass. Of 6 processes that grew the metal, it grew it in 3, but all of those are just old cases with one more dose. In 6 that grew an oxide or a nitride, it grew no metal, but nothing else either. For 7 precursors, its temperatures of decomposition were a mean 219 K from the published ones (42% of the absolute temperature; +162 K with its sign), or 120 K (23%; +40 K) if their carbon can become graphite, against 85 K for guessing their median. Many of the published ones are only upper bounds, and one is disputed. On the old cases, which are no test of the changes, it grew the metal in 19 of the 24 that did (RPBE in 4, and rev-vdW-DF2 in 2 if every adsorbate crowds every other), and wrongly in 3 of the 11 that didn't. It was off by 78 K (16%; +58 K) in 18 lowest reported temperatures of growth, against 47 K for guessing, and by 267 K (50%; +255 K) in 8 of decomposition, or 126 K (24%; +37 K) with graphite, against 86 K. Temperatures outside 50 to 650 °C count as those ends, and without graphite 9 of the 15 precursors didn't decompose below 650 °C. Most of the processes that grew the metal burn the ligands of Ru, Rh or Ir, and none confirms the model's growth from a chloride, or of a silicide or an aluminide. The model also missed our pass mark on published processes for Co, Cu, Ni, Pt, W and four nitrides, with no silicide or aluminide among them. They were listed beforehand, but the model was then changed after runs on closely related cycles, and a few weren't calculated. In rev-vdW-DF2 it grew the metal in 13 of 15 that did (7 if every adsorbate crowds every other, and 4 in RPBE), though two of those were only a Cu precursor's own decomposition. The count stayed at 13 until more of nitrogen's steps were added, which made it 14, but that came after these results had been seen, so the gain is no test. It grew the metal in just 2 of 12 more that had been set aside as poorer tests. It grew a conducting nitride in 2 of 10 that did, and only from 450 °C. Of 28 that gave an oxide, another nitride or nothing, it wrongly grew the conductor in 11 (4 with that crowding), and nothing in 14. With O₂ or O₃ as the only co-reactant, all 12 processes of Co, Cu, Ni and W really gave oxides, but it gave the metal in 7. It was off by a mean 122 K (23% of the absolute temperature; +89 K with its sign) in 11 lowest reported temperatures of growth, most of all on the nitrides, against 79 K for guessing their median. In 11 temperatures of decomposition, many only bounds and none on Cu or Ni, it was off by 264 K (51%; +264 K), or 135 K (26%; +84 K) with graphite, against 66 K. Those figures count as 650 °C the 2 that didn't grow below that, and the 7 that didn't decompose (1 with graphite)."], "members": [{"member": "(CH3)2NNH2", "note": "None up to 923 K in rev-vdW-DF2, r²SCAN+rVV10, optB88-vdW and RPBE. The precursor's carbon has no sink in the model's main runs, so any that stays shuts the face, and limits the growth by assumption. A lack of deposition by the precursor alone, or a window's upper end, is therefore no sign that it's stable. In the other limit, if its carbon can also become graphite with no barrier, which may be too easy, the precursor alone first goes on depositing at 200 °C in rev-vdW-DF2. Only bare C atoms and chains become graphite, so any other fragments can jam the face, and delay that by over 100 K."}, {"member": "(CH3)3CNH2", "note": "None up to 923 K in rev-vdW-DF2, r²SCAN+rVV10, optB88-vdW and RPBE. The precursor's carbon has no sink in the model's main runs, so any that stays shuts the face, and limits the growth by assumption. A lack of deposition by the precursor alone, or a window's upper end, is therefore no sign that it's stable. In the other limit, if its carbon can also become graphite with no barrier, which may be too easy, the precursor alone first goes on depositing at 200 °C in rev-vdW-DF2. Only bare C atoms and chains become graphite, so any other fragments can jam the face, and delay that by over 100 K. "}, {"member": "CH3CH(CH3)OH", "note": "None up to 923 K in rev-vdW-DF2, r²SCAN+rVV10, optB88-vdW and RPBE. The precursor's carbon has no sink in the model's main runs, so any that stays shuts the face, and limits the growth by assumption. A lack of deposition by the precursor alone, or a window's upper end, is therefore no sign that it's stable. In the other limit, if its carbon can also become graphite with no barrier, which may be too easy, the precursor alone first goes on depositing at 200 °C in rev-vdW-DF2. Only bare C atoms and chains become graphite, so any other fragments can jam the face, and delay that by over 100 K. "}, {"member": "CH3CH2I and then H2", "note": "None up to 923 K in rev-vdW-DF2, r²SCAN+rVV10, optB88-vdW and RPBE. The precursor's carbon has no sink in the model's main runs, so any that stays shuts the face, and limits the growth by assumption. A lack of deposition by the precursor alone, or a window's upper end, is therefore no sign that it's stable. In the other limit, if its carbon can also become graphite with no barrier, which may be too easy, the precursor alone first goes on depositing at 200 °C in rev-vdW-DF2. Only bare C atoms and chains become graphite, so any other fragments can jam the face, and delay that by over 100 K. "}, {"member": "CH3CH2OH", "note": "None up to 923 K in rev-vdW-DF2, r²SCAN+rVV10, optB88-vdW and RPBE. The precursor's carbon has no sink in the model's main runs, so any that stays shuts the face, and limits the growth by assumption. A lack of deposition by the precursor alone, or a window's upper end, is therefore no sign that it's stable. In the other limit, if its carbon can also become graphite with no barrier, which may be too easy, the precursor alone first goes on depositing at 200 °C in rev-vdW-DF2. Only bare C atoms and chains become graphite, so any other fragments can jam the face, and delay that by over 100 K. "}, {"member": "CH3OH", "note": "None up to 923 K in rev-vdW-DF2, r²SCAN+rVV10, optB88-vdW and RPBE. The precursor's carbon has no sink in the model's main runs, so any that stays shuts the face, and limits the growth by assumption. A lack of deposition by the precursor alone, or a window's upper end, is therefore no sign that it's stable. In the other limit, if its carbon can also become graphite with no barrier, which may be too easy, the precursor alone first goes on depositing at 200 °C in rev-vdW-DF2. Only bare C atoms and chains become graphite, so any other fragments can jam the face, and delay that by over 100 K. Near or below the simulated amounts of O*, DFT's layers rebuild the face or react, so their saturation is unsure, and a real face may go on reacting."}, {"member": "H2", "note": "None up to 923 K in rev-vdW-DF2, r²SCAN+rVV10, optB88-vdW and RPBE. The precursor's carbon has no sink in the model's main runs, so any that stays shuts the face, and limits the growth by assumption. A lack of deposition by the precursor alone, or a window's upper end, is therefore no sign that it's stable. In the other limit, if its carbon can also become graphite with no barrier, which may be too easy, the precursor alone first goes on depositing at 200 °C in rev-vdW-DF2. Only bare C atoms and chains become graphite, so any other fragments can jam the face, and delay that by over 100 K. "}, {"member": "H2O", "note": "With shared crowding, none. The cycles already deposit from 648 K in rev-vdW-DF2 (solid WC), 723 K in r²SCAN+rVV10 (solid WC) and 648 K in optB88-vdW (solid WC), and only the favouring of that solid keeps this from counting. How much of it would form wasn't calculated. The precursor's carbon has no sink in the model's main runs, so any that stays shuts the face, and limits the growth by assumption. A lack of deposition by the precursor alone, or a window's upper end, is therefore no sign that it's stable. In the other limit, if its carbon can also become graphite with no barrier, which may be too easy, the precursor alone first goes on depositing at 200 °C in rev-vdW-DF2. Only bare C atoms and chains become graphite, so any other fragments can jam the face, and delay that by over 100 K. Near or below the simulated amounts of O*, DFT's layers rebuild the face or react, so their saturation is unsure, and a real face may go on reacting.", "rev-vdW-DF2": 723.0, "r²SCAN+rVV10": 773.0, "optB88-vdW": 698.0, "RPBE": 923.0}, {"member": "H2O2", "note": "With shared crowding, none. The cycles already deposit from 648 K in rev-vdW-DF2 (solid W17O47), 698 K in r²SCAN+rVV10 (solid W17O47) and 623 K in optB88-vdW (solid W17O47), and only the favouring of that solid keeps this from counting. How much of it would form wasn't calculated. At 400 °C rev-vdW-DF2 favours solid WC after W(C6H6)2, by 0.41 eV an atom; and W17O47 after H2O2, by 1.52 eV an atom. The model keeps such atoms on top, for another dose to remove, so a real film may be less pure, or that solid. The precursor's carbon has no sink in the model's main runs, so any that stays shuts the face, and limits the growth by assumption. A lack of deposition by the precursor alone, or a window's upper end, is therefore no sign that it's stable. In the other limit, if its carbon can also become graphite with no barrier, which may be too easy, the precursor alone first goes on depositing at 200 °C in rev-vdW-DF2. Only bare C atoms and chains become graphite, so any other fragments can jam the face, and delay that by over 100 K. Near or below the simulated amounts of O*, DFT's layers rebuild the face or react, so their saturation is unsure, and a real face may go on reacting.", "rev-vdW-DF2": 673.0, "r²SCAN+rVV10": 773.0, "optB88-vdW": 648.0, "RPBE": 923.0}, {"member": "HCHO", "note": "None up to 923 K in rev-vdW-DF2, r²SCAN+rVV10, optB88-vdW and RPBE. The cycles already deposit from 748 K in rev-vdW-DF2 (solid WC), 848 K in r²SCAN+rVV10 (solid WC) and 723 K in optB88-vdW (solid WC), and only the favouring of that solid keeps this from counting. How much of it would form wasn't calculated. The precursor's carbon has no sink in the model's main runs, so any that stays shuts the face, and limits the growth by assumption. A lack of deposition by the precursor alone, or a window's upper end, is therefore no sign that it's stable. In the other limit, if its carbon can also become graphite with no barrier, which may be too easy, the precursor alone first goes on depositing at 200 °C in rev-vdW-DF2. Only bare C atoms and chains become graphite, so any other fragments can jam the face, and delay that by over 100 K. Near or below the simulated amounts of O*, DFT's layers rebuild the face or react, so their saturation is unsure, and a real face may go on reacting."}, {"member": "HCOOH", "note": "With shared crowding, none. The cycles already deposit from 548 K in r²SCAN+rVV10 (solid WC), and only the favouring of that solid keeps this from counting. How much of it would form wasn't calculated. At 575 °C rev-vdW-DF2 favours solid WC after W(C6H6)2, by 0.39 eV an atom; and W17O47 after HCOOH, by 0.76 eV an atom. The model keeps such atoms on top, for another dose to remove, so a real film may be less pure, or that solid. The precursor's carbon has no sink in the model's main runs, so any that stays shuts the face, and limits the growth by assumption. A lack of deposition by the precursor alone, or a window's upper end, is therefore no sign that it's stable. In the other limit, if its carbon can also become graphite with no barrier, which may be too easy, the precursor alone first goes on depositing at 200 °C in rev-vdW-DF2. Only bare C atoms and chains become graphite, so any other fragments can jam the face, and delay that by over 100 K. Near or below the simulated amounts of O*, DFT's layers rebuild the face or react, so their saturation is unsure, and a real face may go on reacting.", "rev-vdW-DF2": 848.0, "r²SCAN+rVV10": 873.0, "optB88-vdW": 848.0, "RPBE": 923.0}, {"member": "HI and then H2", "note": "None up to 923 K in rev-vdW-DF2, r²SCAN+rVV10, optB88-vdW and RPBE. The precursor's carbon has no sink in the model's main runs, so any that stays shuts the face, and limits the growth by assumption. A lack of deposition by the precursor alone, or a window's upper end, is therefore no sign that it's stable. In the other limit, if its carbon can also become graphite with no barrier, which may be too easy, the precursor alone first goes on depositing at 200 °C in rev-vdW-DF2. Only bare C atoms and chains become graphite, so any other fragments can jam the face, and delay that by over 100 K. "}, {"member": "N2H4", "note": "None up to 923 K in rev-vdW-DF2, r²SCAN+rVV10, optB88-vdW and RPBE. With shared crowding, 848 K. The cycles already deposit from 848 K in rev-vdW-DF2 (solid WC) and 798 K in optB88-vdW (solid WC), and only the favouring of that solid keeps this from counting. How much of it would form wasn't calculated. The precursor's carbon has no sink in the model's main runs, so any that stays shuts the face, and limits the growth by assumption. A lack of deposition by the precursor alone, or a window's upper end, is therefore no sign that it's stable. In the other limit, if its carbon can also become graphite with no barrier, which may be too easy, the precursor alone first goes on depositing at 200 °C in rev-vdW-DF2. Only bare C atoms and chains become graphite, so any other fragments can jam the face, and delay that by over 100 K. Near or below the simulated amounts of NH* and N*, DFT's layers rebuild the face or react, so their saturation is unsure, and a real face may go on reacting."}, {"member": "N2O", "note": "With shared crowding, none. The cycles already deposit from 648 K in rev-vdW-DF2 (solid W17O47), 698 K in r²SCAN+rVV10 (solid W17O47) and 623 K in optB88-vdW (solid W17O47), and only the favouring of that solid keeps this from counting. How much of it would form wasn't calculated. At 400 °C rev-vdW-DF2 favours solid WC after W(C6H6)2, by 0.41 eV an atom; and W17O47 after N2O, by 1.65 eV an atom. The model keeps such atoms on top, for another dose to remove, so a real film may be less pure, or that solid. The precursor's carbon has no sink in the model's main runs, so any that stays shuts the face, and limits the growth by assumption. A lack of deposition by the precursor alone, or a window's upper end, is therefore no sign that it's stable. In the other limit, if its carbon can also become graphite with no barrier, which may be too easy, the precursor alone first goes on depositing at 200 °C in rev-vdW-DF2. Only bare C atoms and chains become graphite, so any other fragments can jam the face, and delay that by over 100 K. Near or below the simulated amounts of O*, DFT's layers rebuild the face or react, so their saturation is unsure, and a real face may go on reacting.", "rev-vdW-DF2": 673.0, "r²SCAN+rVV10": 773.0, "optB88-vdW": 648.0, "RPBE": 923.0}, {"member": "NH3", "note": "None up to 923 K in rev-vdW-DF2, r²SCAN+rVV10, optB88-vdW and RPBE. The precursor's carbon has no sink in the model's main runs, so any that stays shuts the face, and limits the growth by assumption. A lack of deposition by the precursor alone, or a window's upper end, is therefore no sign that it's stable. In the other limit, if its carbon can also become graphite with no barrier, which may be too easy, the precursor alone first goes on depositing at 200 °C in rev-vdW-DF2. Only bare C atoms and chains become graphite, so any other fragments can jam the face, and delay that by over 100 K. Near or below the simulated amounts of NH* and N*, DFT's layers rebuild the face or react, so their saturation is unsure, and a real face may go on reacting."}, {"member": "NH3 and then H2", "note": "None up to 923 K in rev-vdW-DF2, r²SCAN+rVV10, optB88-vdW and RPBE. The precursor's carbon has no sink in the model's main runs, so any that stays shuts the face, and limits the growth by assumption. A lack of deposition by the precursor alone, or a window's upper end, is therefore no sign that it's stable. In the other limit, if its carbon can also become graphite with no barrier, which may be too easy, the precursor alone first goes on depositing at 200 °C in rev-vdW-DF2. Only bare C atoms and chains become graphite, so any other fragments can jam the face, and delay that by over 100 K. Near or below the simulated amounts of NH* and N*, DFT's layers rebuild the face or react, so their saturation is unsure, and a real face may go on reacting."}, {"member": "O2", "note": "With shared crowding, none. The cycles already deposit from 648 K in rev-vdW-DF2 (solid W17O47), 698 K in r²SCAN+rVV10 (solid W17O47) and 623 K in optB88-vdW (solid W17O47), and only the favouring of that solid keeps this from counting. How much of it would form wasn't calculated. At 400 °C rev-vdW-DF2 favours solid WC after W(C6H6)2, by 0.41 eV an atom; and W17O47 after O2, by 1.66 eV an atom. The model keeps such atoms on top, for another dose to remove, so a real film may be less pure, or that solid. With O2 or O3 alone, all 12 checked published processes of Co, Cu, Ni and W gave oxides, which can't grow in these cycles, so the growth of metallic W is probably false. The precursor's carbon has no sink in the model's main runs, so any that stays shuts the face, and limits the growth by assumption. A lack of deposition by the precursor alone, or a window's upper end, is therefore no sign that it's stable. In the other limit, if its carbon can also become graphite with no barrier, which may be too easy, the precursor alone first goes on depositing at 200 °C in rev-vdW-DF2. Only bare C atoms and chains become graphite, so any other fragments can jam the face, and delay that by over 100 K. Near or below the simulated amounts of O*, DFT's layers rebuild the face or react, so their saturation is unsure, and a real face may go on reacting.", "rev-vdW-DF2": 673.0, "r²SCAN+rVV10": 773.0, "optB88-vdW": 648.0, "RPBE": 923.0}, {"member": "O2 and then CH3OH", "note": "None up to 923 K in RPBE. With shared crowding, none. At 475 °C rev-vdW-DF2 favours solid WC after W(C6H6)2, by 0.39 eV an atom; and W17O47 after O2, by 1.60 eV an atom; and WC after CH3OH, by 0.33 eV an atom. The model keeps such atoms on top, for another dose to remove, so a real film may be less pure, or that solid. The precursor's carbon has no sink in the model's main runs, so any that stays shuts the face, and limits the growth by assumption. A lack of deposition by the precursor alone, or a window's upper end, is therefore no sign that it's stable. In the other limit, if its carbon can also become graphite with no barrier, which may be too easy, the precursor alone first goes on depositing at 200 °C in rev-vdW-DF2. Only bare C atoms and chains become graphite, so any other fragments can jam the face, and delay that by over 100 K. Near or below the simulated amounts of O*, DFT's layers rebuild the face or react, so their saturation is unsure, and a real face may go on reacting.", "rev-vdW-DF2": 748.0, "r²SCAN+rVV10": 523.0, "optB88-vdW": 723.0}, {"member": "O2 and then H2", "note": "None up to 923 K in RPBE. With shared crowding, none. The cycles already deposit from 623 K in r²SCAN+rVV10 (solid WO2) and 573 K in optB88-vdW (solid W17O47), and only the favouring of that solid keeps this from counting. How much of it would form wasn't calculated. At 350 °C rev-vdW-DF2 favours solid WC after W(C6H6)2, by 0.44 eV an atom; and W17O47 after O2, by 1.70 eV an atom; and W17O47 after H2, by 0.49 eV an atom. The model keeps such atoms on top, for another dose to remove, so a real film may be less pure, or that solid. The precursor's carbon has no sink in the model's main runs, so any that stays shuts the face, and limits the growth by assumption. A lack of deposition by the precursor alone, or a window's upper end, is therefore no sign that it's stable. In the other limit, if its carbon can also become graphite with no barrier, which may be too easy, the precursor alone first goes on depositing at 200 °C in rev-vdW-DF2. Only bare C atoms and chains become graphite, so any other fragments can jam the face, and delay that by over 100 K. Near or below the simulated amounts of O*, DFT's layers rebuild the face or react, so their saturation is unsure, and a real face may go on reacting.", "rev-vdW-DF2": 573.0, "r²SCAN+rVV10": 698.0, "optB88-vdW": 598.0}, {"member": "O2 and then NH3", "note": "With shared crowding, none. The cycles already deposit from 648 K in rev-vdW-DF2 (solid W17O47), 698 K in r²SCAN+rVV10 (solid W17O47) and 623 K in optB88-vdW (solid W17O47), and only the favouring of that solid keeps this from counting. How much of it would form wasn't calculated. At 400 °C rev-vdW-DF2 favours solid WC after W(C6H6)2, by 0.41 eV an atom; and W17O47 after O2, by 1.66 eV an atom; and W17O47 after NH3, by 1.38 eV an atom. The model keeps such atoms on top, for another dose to remove, so a real film may be less pure, or that solid. The precursor's carbon has no sink in the model's main runs, so any that stays shuts the face, and limits the growth by assumption. A lack of deposition by the precursor alone, or a window's upper end, is therefore no sign that it's stable. In the other limit, if its carbon can also become graphite with no barrier, which may be too easy, the precursor alone first goes on depositing at 200 °C in rev-vdW-DF2. Only bare C atoms and chains become graphite, so any other fragments can jam the face, and delay that by over 100 K. Near or below the simulated amounts of O*, DFT's layers rebuild the face or react, so their saturation is unsure, and a real face may go on reacting.", "rev-vdW-DF2": 673.0, "r²SCAN+rVV10": 748.0, "optB88-vdW": 648.0, "RPBE": 923.0}, {"member": "O3", "note": "With shared crowding, none. The cycles already deposit from 648 K in rev-vdW-DF2 (solid W17O47), 698 K in r²SCAN+rVV10 (solid W17O47) and 623 K in optB88-vdW (solid W17O47), and only the favouring of that solid keeps this from counting. How much of it would form wasn't calculated. At 400 °C rev-vdW-DF2 favours solid WC after W(C6H6)2, by 0.41 eV an atom; and W17O47 after O3, by 1.81 eV an atom. The model keeps such atoms on top, for another dose to remove, so a real film may be less pure, or that solid. With O2 or O3 alone, all 12 checked published processes of Co, Cu, Ni and W gave oxides, which can't grow in these cycles, so the growth of metallic W is probably false. The precursor's carbon has no sink in the model's main runs, so any that stays shuts the face, and limits the growth by assumption. A lack of deposition by the precursor alone, or a window's upper end, is therefore no sign that it's stable. In the other limit, if its carbon can also become graphite with no barrier, which may be too easy, the precursor alone first goes on depositing at 200 °C in rev-vdW-DF2. Only bare C atoms and chains become graphite, so any other fragments can jam the face, and delay that by over 100 K. Near or below the simulated amounts of O*, DFT's layers rebuild the face or react, so their saturation is unsure, and a real face may go on reacting.", "rev-vdW-DF2": 673.0, "r²SCAN+rVV10": 773.0, "optB88-vdW": 648.0, "RPBE": 923.0}, {"member": "O3 and then H2", "note": "None up to 923 K in RPBE. With shared crowding, none. The cycles already deposit from 623 K in r²SCAN+rVV10 (solid WO2) and 573 K in optB88-vdW (solid W17O47), and only the favouring of that solid keeps this from counting. How much of it would form wasn't calculated. At 350 °C rev-vdW-DF2 favours solid WC after W(C6H6)2, by 0.44 eV an atom; and W17O47 after O3, by 1.85 eV an atom; and W17O47 after H2, by 0.49 eV an atom. The model keeps such atoms on top, for another dose to remove, so a real film may be less pure, or that solid. The precursor's carbon has no sink in the model's main runs, so any that stays shuts the face, and limits the growth by assumption. A lack of deposition by the precursor alone, or a window's upper end, is therefore no sign that it's stable. In the other limit, if its carbon can also become graphite with no barrier, which may be too easy, the precursor alone first goes on depositing at 200 °C in rev-vdW-DF2. Only bare C atoms and chains become graphite, so any other fragments can jam the face, and delay that by over 100 K. Near or below the simulated amounts of O*, DFT's layers rebuild the face or react, so their saturation is unsure, and a real face may go on reacting.", "rev-vdW-DF2": 573.0, "r²SCAN+rVV10": 698.0, "optB88-vdW": 598.0}, {"member": "chd", "note": "None up to 923 K in rev-vdW-DF2, r²SCAN+rVV10, optB88-vdW and RPBE. The precursor's carbon has no sink in the model's main runs, so any that stays shuts the face, and limits the growth by assumption. A lack of deposition by the precursor alone, or a window's upper end, is therefore no sign that it's stable. In the other limit, if its carbon can also become graphite with no barrier, which may be too easy, the precursor alone first goes on depositing at 200 °C in rev-vdW-DF2. Only bare C atoms and chains become graphite, so any other fragments can jam the face, and delay that by over 100 K. "}], "agreement": {"margin": 25.0, "all methods but RPBE": {"on_each_member's_sign": {"agree": 10, "disagree": 0}, "on_each_pair's_order": {"agree": 21, "disagree": 7, "too_close_to_tell": 17}}, "all methods": {"on_each_member's_sign": {"agree": 10, "disagree": 0}, "on_each_pair's_order": {"agree": 15, "disagree": 7, "too_close_to_tell": 23}}, "r²SCAN+rVV10 against rev-vdW-DF2": {"on_each_member's_sign": {"agree": 10, "disagree": 0}, "on_each_pair's_order": {"agree": 21, "disagree": 7, "too_close_to_tell": 17}, "mean_difference": 57.5, "mean_absolute_difference_as_percent_of_the_mean_size": 15.0, "mean_absolute_difference_in_changes_between_members_as_percent_of_their_mean_size": 105.7}, "optB88-vdW against rev-vdW-DF2": {"on_each_member's_sign": {"agree": 10, "disagree": 0}, "on_each_pair's_order": {"agree": 33, "disagree": 0, "too_close_to_tell": 12}, "mean_difference": -12.5, "mean_absolute_difference_as_percent_of_the_mean_size": 3.3, "mean_absolute_difference_in_changes_between_members_as_percent_of_their_mean_size": 23.4}, "RPBE against rev-vdW-DF2": {"on_each_member's_sign": {"agree": 7, "disagree": 0}, "on_each_pair's_order": {"agree": 0, "disagree": 0, "too_close_to_tell": 21}, "mean_difference": 218.0, "mean_absolute_difference_as_percent_of_the_mean_size": 30.9, "mean_absolute_difference_in_changes_between_members_as_percent_of_their_mean_size": 100.0}}}, {"quantity": "the width of the film's window of self-limited growth up to 400 °C, in K (25 for each temperature in it)", "methods_and_checks": ["Our own mean-field simulations of thermal ALD on one face of the film, every 25 °C from 50 to 650 °C, with rate constants from plane-wave DFT: rev-vdW-DF2's structures and vibrations, and each functional's single points. Doses are 10 Pa of the precursor for 2 s and 100 Pa of each co-reactant for 10 s. optB88-vdW is close kin to rev-vdW-DF2, and RPBE has no dispersion, which can give a molecule a false barrier to landing. The model has only the film's own surface and buries free carbon only where a quantity says so, so it can miss the decomposition that ends a real window. It assumes that by-products never return, so that an uphill cycle can run, that a dose of Si or B limits itself, and that just one layer of a compound film can react in a cycle, and mixes freely. It also assumes that H and a co-reactant's own species don't crowd the precursor's, though in DFT's layers they do. Many windows rest on that, so a note gives rev-vdW-DF2's value with shared crowding where it differs. Each cycle has its own list of steps, whose choice can change a carbon-bearing precursor's growth hundreds of times, and decide whether there is any. A full layer can jam, since a step's products need their whole size in it, which can give a false lack of growth. Growth can be very sensitive to those sizes: making one residue 7% smaller cut one cycle's a hundredfold, and giving fragments that differ only in H their own sizes, in place of one, moved some onsets by over 200 K, in several functionals alike. Growth counts as the film's where it's near its composition, the precursor doesn't go on depositing with its residues, and no one foreign solid stays favoured, with over one atom a nm² of its foreign elements on the face, through all the doses (in unlimited growth, the precursor's) of the last cycle, or of most of the last ones where they swing. One usually is after some dose, so a real film may be impure. Growth doesn't count as self-limited where a longer dose of the precursor, or of a co-reactant with Al or Zn, was found to raise the deposit steeply, to several layers. All four functionals put every checked deposition from a halide, a carbonyl or RuO4 too far uphill, by about half of its enthalpy's mean size, so a lack of growth, or etching, may be false even where they agree. This model missed our pass mark against published processes (70% of each outcome right, and temperatures within 50 K, better than guessing their median and 75% in order). So did an earlier version, whose cases guided its changes. It ran at its own doses, on flat faces, and is fitted to no case, but wasn't built blind to any. Growth counted, self-limited or not, at any temperature that the paper tried, unless one foreign solid stayed favoured. The figures are rev-vdW-DF2's. Its new cases are too few for a pass. Of 6 processes that grew the metal, it grew it in 3, but all of those are just old cases with one more dose. In 6 that grew an oxide or a nitride, it grew no metal, but nothing else either. For 7 precursors, its temperatures of decomposition were a mean 219 K from the published ones (42% of the absolute temperature; +162 K with its sign), or 120 K (23%; +40 K) if their carbon can become graphite, against 85 K for guessing their median. Many of the published ones are only upper bounds, and one is disputed. On the old cases, which are no test of the changes, it grew the metal in 19 of the 24 that did (RPBE in 4, and rev-vdW-DF2 in 2 if every adsorbate crowds every other), and wrongly in 3 of the 11 that didn't. It was off by 78 K (16%; +58 K) in 18 lowest reported temperatures of growth, against 47 K for guessing, and by 267 K (50%; +255 K) in 8 of decomposition, or 126 K (24%; +37 K) with graphite, against 86 K. Temperatures outside 50 to 650 °C count as those ends, and without graphite 9 of the 15 precursors didn't decompose below 650 °C. Most of the processes that grew the metal burn the ligands of Ru, Rh or Ir, and none confirms the model's growth from a chloride, or of a silicide or an aluminide. The model also missed our pass mark on published processes for Co, Cu, Ni, Pt, W and four nitrides, with no silicide or aluminide among them. They were listed beforehand, but the model was then changed after runs on closely related cycles, and a few weren't calculated. In rev-vdW-DF2 it grew the metal in 13 of 15 that did (7 if every adsorbate crowds every other, and 4 in RPBE), though two of those were only a Cu precursor's own decomposition. The count stayed at 13 until more of nitrogen's steps were added, which made it 14, but that came after these results had been seen, so the gain is no test. It grew the metal in just 2 of 12 more that had been set aside as poorer tests. It grew a conducting nitride in 2 of 10 that did, and only from 450 °C. Of 28 that gave an oxide, another nitride or nothing, it wrongly grew the conductor in 11 (4 with that crowding), and nothing in 14. With O₂ or O₃ as the only co-reactant, all 12 processes of Co, Cu, Ni and W really gave oxides, but it gave the metal in 7. It was off by a mean 122 K (23% of the absolute temperature; +89 K with its sign) in 11 lowest reported temperatures of growth, most of all on the nitrides, against 79 K for guessing their median. In 11 temperatures of decomposition, many only bounds and none on Cu or Ni, it was off by 264 K (51%; +264 K), or 135 K (26%; +84 K) with graphite, against 66 K. Those figures count as 650 °C the 2 that didn't grow below that, and the 7 that didn't decompose (1 with graphite)."], "members": [{"member": "(CH3)2NNH2", "note": "The precursor's carbon has no sink in the model's main runs, so any that stays shuts the face, and limits the growth by assumption. A lack of deposition by the precursor alone, or a window's upper end, is therefore no sign that it's stable. In the other limit, if its carbon can also become graphite with no barrier, which may be too easy, the precursor alone first goes on depositing at 200 °C in rev-vdW-DF2. Only bare C atoms and chains become graphite, so any other fragments can jam the face, and delay that by over 100 K.", "rev-vdW-DF2": 0.0, "r²SCAN+rVV10": 0.0, "optB88-vdW": 0.0, "RPBE": 0.0}, {"member": "(CH3)3CNH2", "note": "The precursor's carbon has no sink in the model's main runs, so any that stays shuts the face, and limits the growth by assumption. A lack of deposition by the precursor alone, or a window's upper end, is therefore no sign that it's stable. In the other limit, if its carbon can also become graphite with no barrier, which may be too easy, the precursor alone first goes on depositing at 200 °C in rev-vdW-DF2. Only bare C atoms and chains become graphite, so any other fragments can jam the face, and delay that by over 100 K. ", "rev-vdW-DF2": 0.0, "r²SCAN+rVV10": 0.0, "optB88-vdW": 0.0, "RPBE": 0.0}, {"member": "CH3CH(CH3)OH", "note": "The precursor's carbon has no sink in the model's main runs, so any that stays shuts the face, and limits the growth by assumption. A lack of deposition by the precursor alone, or a window's upper end, is therefore no sign that it's stable. In the other limit, if its carbon can also become graphite with no barrier, which may be too easy, the precursor alone first goes on depositing at 200 °C in rev-vdW-DF2. Only bare C atoms and chains become graphite, so any other fragments can jam the face, and delay that by over 100 K. ", "rev-vdW-DF2": 0.0, "r²SCAN+rVV10": 0.0, "optB88-vdW": 0.0, "RPBE": 0.0}, {"member": "CH3CH2I and then H2", "note": "The precursor's carbon has no sink in the model's main runs, so any that stays shuts the face, and limits the growth by assumption. A lack of deposition by the precursor alone, or a window's upper end, is therefore no sign that it's stable. In the other limit, if its carbon can also become graphite with no barrier, which may be too easy, the precursor alone first goes on depositing at 200 °C in rev-vdW-DF2. Only bare C atoms and chains become graphite, so any other fragments can jam the face, and delay that by over 100 K. ", "rev-vdW-DF2": 0.0, "r²SCAN+rVV10": 0.0, "optB88-vdW": 0.0, "RPBE": 0.0}, {"member": "CH3CH2OH", "note": "The precursor's carbon has no sink in the model's main runs, so any that stays shuts the face, and limits the growth by assumption. A lack of deposition by the precursor alone, or a window's upper end, is therefore no sign that it's stable. In the other limit, if its carbon can also become graphite with no barrier, which may be too easy, the precursor alone first goes on depositing at 200 °C in rev-vdW-DF2. Only bare C atoms and chains become graphite, so any other fragments can jam the face, and delay that by over 100 K. ", "rev-vdW-DF2": 0.0, "r²SCAN+rVV10": 0.0, "optB88-vdW": 0.0, "RPBE": 0.0}, {"member": "CH3OH", "note": "The precursor's carbon has no sink in the model's main runs, so any that stays shuts the face, and limits the growth by assumption. A lack of deposition by the precursor alone, or a window's upper end, is therefore no sign that it's stable. In the other limit, if its carbon can also become graphite with no barrier, which may be too easy, the precursor alone first goes on depositing at 200 °C in rev-vdW-DF2. Only bare C atoms and chains become graphite, so any other fragments can jam the face, and delay that by over 100 K. Near or below the simulated amounts of O*, DFT's layers rebuild the face or react, so their saturation is unsure, and a real face may go on reacting.", "rev-vdW-DF2": 0.0, "r²SCAN+rVV10": 0.0, "optB88-vdW": 0.0, "RPBE": 0.0}, {"member": "H2", "note": "The precursor's carbon has no sink in the model's main runs, so any that stays shuts the face, and limits the growth by assumption. A lack of deposition by the precursor alone, or a window's upper end, is therefore no sign that it's stable. In the other limit, if its carbon can also become graphite with no barrier, which may be too easy, the precursor alone first goes on depositing at 200 °C in rev-vdW-DF2. Only bare C atoms and chains become graphite, so any other fragments can jam the face, and delay that by over 100 K. ", "rev-vdW-DF2": 0.0, "r²SCAN+rVV10": 0.0, "optB88-vdW": 0.0, "RPBE": 0.0}, {"member": "H2O", "note": "The precursor's carbon has no sink in the model's main runs, so any that stays shuts the face, and limits the growth by assumption. A lack of deposition by the precursor alone, or a window's upper end, is therefore no sign that it's stable. In the other limit, if its carbon can also become graphite with no barrier, which may be too easy, the precursor alone first goes on depositing at 200 °C in rev-vdW-DF2. Only bare C atoms and chains become graphite, so any other fragments can jam the face, and delay that by over 100 K. Near or below the simulated amounts of O*, DFT's layers rebuild the face or react, so their saturation is unsure, and a real face may go on reacting.", "rev-vdW-DF2": 0.0, "r²SCAN+rVV10": 0.0, "optB88-vdW": 0.0, "RPBE": 0.0}, {"member": "H2O2", "note": "With shared crowding, 0 K. The precursor's own deposition leaves 0 K of rev-vdW-DF2's window if its carbon can also become graphite with no barrier. At 400 °C rev-vdW-DF2 favours solid WC after W(C6H6)2, by 0.41 eV an atom; and W17O47 after H2O2, by 1.52 eV an atom. The model keeps such atoms on top, for another dose to remove, so a real film may be less pure, or that solid. The precursor's carbon has no sink in the model's main runs, so any that stays shuts the face, and limits the growth by assumption. A lack of deposition by the precursor alone, or a window's upper end, is therefore no sign that it's stable. In the other limit, if its carbon can also become graphite with no barrier, which may be too easy, the precursor alone first goes on depositing at 200 °C in rev-vdW-DF2. Only bare C atoms and chains become graphite, so any other fragments can jam the face, and delay that by over 100 K. Near or below the simulated amounts of O*, DFT's layers rebuild the face or react, so their saturation is unsure, and a real face may go on reacting.", "rev-vdW-DF2": 25.0, "r²SCAN+rVV10": 0.0, "optB88-vdW": 50.0, "RPBE": 0.0}, {"member": "HCHO", "note": "The precursor's carbon has no sink in the model's main runs, so any that stays shuts the face, and limits the growth by assumption. A lack of deposition by the precursor alone, or a window's upper end, is therefore no sign that it's stable. In the other limit, if its carbon can also become graphite with no barrier, which may be too easy, the precursor alone first goes on depositing at 200 °C in rev-vdW-DF2. Only bare C atoms and chains become graphite, so any other fragments can jam the face, and delay that by over 100 K. Near or below the simulated amounts of O*, DFT's layers rebuild the face or react, so their saturation is unsure, and a real face may go on reacting.", "rev-vdW-DF2": 0.0, "r²SCAN+rVV10": 0.0, "optB88-vdW": 0.0, "RPBE": 0.0}, {"member": "HCOOH", "note": "The precursor's carbon has no sink in the model's main runs, so any that stays shuts the face, and limits the growth by assumption. A lack of deposition by the precursor alone, or a window's upper end, is therefore no sign that it's stable. In the other limit, if its carbon can also become graphite with no barrier, which may be too easy, the precursor alone first goes on depositing at 200 °C in rev-vdW-DF2. Only bare C atoms and chains become graphite, so any other fragments can jam the face, and delay that by over 100 K. Near or below the simulated amounts of O*, DFT's layers rebuild the face or react, so their saturation is unsure, and a real face may go on reacting.", "rev-vdW-DF2": 0.0, "r²SCAN+rVV10": 0.0, "optB88-vdW": 0.0, "RPBE": 0.0}, {"member": "HI and then H2", "note": "The precursor's carbon has no sink in the model's main runs, so any that stays shuts the face, and limits the growth by assumption. A lack of deposition by the precursor alone, or a window's upper end, is therefore no sign that it's stable. In the other limit, if its carbon can also become graphite with no barrier, which may be too easy, the precursor alone first goes on depositing at 200 °C in rev-vdW-DF2. Only bare C atoms and chains become graphite, so any other fragments can jam the face, and delay that by over 100 K. ", "rev-vdW-DF2": 0.0, "r²SCAN+rVV10": 0.0, "optB88-vdW": 0.0, "RPBE": 0.0}, {"member": "N2H4", "note": "The precursor's carbon has no sink in the model's main runs, so any that stays shuts the face, and limits the growth by assumption. A lack of deposition by the precursor alone, or a window's upper end, is therefore no sign that it's stable. In the other limit, if its carbon can also become graphite with no barrier, which may be too easy, the precursor alone first goes on depositing at 200 °C in rev-vdW-DF2. Only bare C atoms and chains become graphite, so any other fragments can jam the face, and delay that by over 100 K. Near or below the simulated amounts of NH* and N*, DFT's layers rebuild the face or react, so their saturation is unsure, and a real face may go on reacting.", "rev-vdW-DF2": 0.0, "r²SCAN+rVV10": 0.0, "optB88-vdW": 0.0, "RPBE": 0.0}, {"member": "N2O", "note": "With shared crowding, 0 K. The precursor's own deposition leaves 0 K of rev-vdW-DF2's window if its carbon can also become graphite with no barrier. At 400 °C rev-vdW-DF2 favours solid WC after W(C6H6)2, by 0.41 eV an atom; and W17O47 after N2O, by 1.65 eV an atom. The model keeps such atoms on top, for another dose to remove, so a real film may be less pure, or that solid. The precursor's carbon has no sink in the model's main runs, so any that stays shuts the face, and limits the growth by assumption. A lack of deposition by the precursor alone, or a window's upper end, is therefore no sign that it's stable. In the other limit, if its carbon can also become graphite with no barrier, which may be too easy, the precursor alone first goes on depositing at 200 °C in rev-vdW-DF2. Only bare C atoms and chains become graphite, so any other fragments can jam the face, and delay that by over 100 K. Near or below the simulated amounts of O*, DFT's layers rebuild the face or react, so their saturation is unsure, and a real face may go on reacting.", "rev-vdW-DF2": 25.0, "r²SCAN+rVV10": 0.0, "optB88-vdW": 50.0, "RPBE": 0.0}, {"member": "NH3", "note": "The precursor's carbon has no sink in the model's main runs, so any that stays shuts the face, and limits the growth by assumption. A lack of deposition by the precursor alone, or a window's upper end, is therefore no sign that it's stable. In the other limit, if its carbon can also become graphite with no barrier, which may be too easy, the precursor alone first goes on depositing at 200 °C in rev-vdW-DF2. Only bare C atoms and chains become graphite, so any other fragments can jam the face, and delay that by over 100 K. Near or below the simulated amounts of NH* and N*, DFT's layers rebuild the face or react, so their saturation is unsure, and a real face may go on reacting.", "rev-vdW-DF2": 0.0, "r²SCAN+rVV10": 0.0, "optB88-vdW": 0.0, "RPBE": 0.0}, {"member": "NH3 and then H2", "note": "The precursor's carbon has no sink in the model's main runs, so any that stays shuts the face, and limits the growth by assumption. A lack of deposition by the precursor alone, or a window's upper end, is therefore no sign that it's stable. In the other limit, if its carbon can also become graphite with no barrier, which may be too easy, the precursor alone first goes on depositing at 200 °C in rev-vdW-DF2. Only bare C atoms and chains become graphite, so any other fragments can jam the face, and delay that by over 100 K. Near or below the simulated amounts of NH* and N*, DFT's layers rebuild the face or react, so their saturation is unsure, and a real face may go on reacting.", "rev-vdW-DF2": 0.0, "r²SCAN+rVV10": 0.0, "optB88-vdW": 0.0, "RPBE": 0.0}, {"member": "O2", "note": "With shared crowding, 0 K. The precursor's own deposition leaves 0 K of rev-vdW-DF2's window if its carbon can also become graphite with no barrier. At 400 °C rev-vdW-DF2 favours solid WC after W(C6H6)2, by 0.41 eV an atom; and W17O47 after O2, by 1.66 eV an atom. The model keeps such atoms on top, for another dose to remove, so a real film may be less pure, or that solid. With O2 or O3 alone, all 12 checked published processes of Co, Cu, Ni and W gave oxides, which can't grow in these cycles, so the growth of metallic W is probably false. The precursor's carbon has no sink in the model's main runs, so any that stays shuts the face, and limits the growth by assumption. A lack of deposition by the precursor alone, or a window's upper end, is therefore no sign that it's stable. In the other limit, if its carbon can also become graphite with no barrier, which may be too easy, the precursor alone first goes on depositing at 200 °C in rev-vdW-DF2. Only bare C atoms and chains become graphite, so any other fragments can jam the face, and delay that by over 100 K. Near or below the simulated amounts of O*, DFT's layers rebuild the face or react, so their saturation is unsure, and a real face may go on reacting.", "rev-vdW-DF2": 25.0, "r²SCAN+rVV10": 0.0, "optB88-vdW": 50.0, "RPBE": 0.0}, {"member": "O2 and then CH3OH", "note": "The precursor's carbon has no sink in the model's main runs, so any that stays shuts the face, and limits the growth by assumption. A lack of deposition by the precursor alone, or a window's upper end, is therefore no sign that it's stable. In the other limit, if its carbon can also become graphite with no barrier, which may be too easy, the precursor alone first goes on depositing at 200 °C in rev-vdW-DF2. Only bare C atoms and chains become graphite, so any other fragments can jam the face, and delay that by over 100 K. Near or below the simulated amounts of O*, DFT's layers rebuild the face or react, so their saturation is unsure, and a real face may go on reacting.", "rev-vdW-DF2": 0.0, "r²SCAN+rVV10": 25.0, "optB88-vdW": 0.0, "RPBE": 0.0}, {"member": "O2 and then H2", "note": "With shared crowding, 0 K. The precursor's own deposition leaves 0 K of rev-vdW-DF2's window if its carbon can also become graphite with no barrier. At 350 °C rev-vdW-DF2 favours solid WC after W(C6H6)2, by 0.44 eV an atom; and W17O47 after O2, by 1.70 eV an atom; and W17O47 after H2, by 0.49 eV an atom. The model keeps such atoms on top, for another dose to remove, so a real film may be less pure, or that solid. The precursor's carbon has no sink in the model's main runs, so any that stays shuts the face, and limits the growth by assumption. A lack of deposition by the precursor alone, or a window's upper end, is therefore no sign that it's stable. In the other limit, if its carbon can also become graphite with no barrier, which may be too easy, the precursor alone first goes on depositing at 200 °C in rev-vdW-DF2. Only bare C atoms and chains become graphite, so any other fragments can jam the face, and delay that by over 100 K. Near or below the simulated amounts of O*, DFT's layers rebuild the face or react, so their saturation is unsure, and a real face may go on reacting.", "rev-vdW-DF2": 125.0, "r²SCAN+rVV10": 0.0, "optB88-vdW": 100.0, "RPBE": 0.0}, {"member": "O2 and then NH3", "note": "With shared crowding, 0 K. The precursor's own deposition leaves 0 K of rev-vdW-DF2's window if its carbon can also become graphite with no barrier. At 400 °C rev-vdW-DF2 favours solid WC after W(C6H6)2, by 0.41 eV an atom; and W17O47 after O2, by 1.66 eV an atom; and W17O47 after NH3, by 1.38 eV an atom. The model keeps such atoms on top, for another dose to remove, so a real film may be less pure, or that solid. The precursor's carbon has no sink in the model's main runs, so any that stays shuts the face, and limits the growth by assumption. A lack of deposition by the precursor alone, or a window's upper end, is therefore no sign that it's stable. In the other limit, if its carbon can also become graphite with no barrier, which may be too easy, the precursor alone first goes on depositing at 200 °C in rev-vdW-DF2. Only bare C atoms and chains become graphite, so any other fragments can jam the face, and delay that by over 100 K. Near or below the simulated amounts of O*, DFT's layers rebuild the face or react, so their saturation is unsure, and a real face may go on reacting.", "rev-vdW-DF2": 25.0, "r²SCAN+rVV10": 0.0, "optB88-vdW": 50.0, "RPBE": 0.0}, {"member": "O3", "note": "With shared crowding, 0 K. The precursor's own deposition leaves 0 K of rev-vdW-DF2's window if its carbon can also become graphite with no barrier. At 400 °C rev-vdW-DF2 favours solid WC after W(C6H6)2, by 0.41 eV an atom; and W17O47 after O3, by 1.81 eV an atom. The model keeps such atoms on top, for another dose to remove, so a real film may be less pure, or that solid. With O2 or O3 alone, all 12 checked published processes of Co, Cu, Ni and W gave oxides, which can't grow in these cycles, so the growth of metallic W is probably false. The precursor's carbon has no sink in the model's main runs, so any that stays shuts the face, and limits the growth by assumption. A lack of deposition by the precursor alone, or a window's upper end, is therefore no sign that it's stable. In the other limit, if its carbon can also become graphite with no barrier, which may be too easy, the precursor alone first goes on depositing at 200 °C in rev-vdW-DF2. Only bare C atoms and chains become graphite, so any other fragments can jam the face, and delay that by over 100 K. Near or below the simulated amounts of O*, DFT's layers rebuild the face or react, so their saturation is unsure, and a real face may go on reacting.", "rev-vdW-DF2": 25.0, "r²SCAN+rVV10": 0.0, "optB88-vdW": 50.0, "RPBE": 0.0}, {"member": "O3 and then H2", "note": "With shared crowding, 0 K. The precursor's own deposition leaves 0 K of rev-vdW-DF2's window if its carbon can also become graphite with no barrier. At 350 °C rev-vdW-DF2 favours solid WC after W(C6H6)2, by 0.44 eV an atom; and W17O47 after O3, by 1.85 eV an atom; and W17O47 after H2, by 0.49 eV an atom. The model keeps such atoms on top, for another dose to remove, so a real film may be less pure, or that solid. The precursor's carbon has no sink in the model's main runs, so any that stays shuts the face, and limits the growth by assumption. A lack of deposition by the precursor alone, or a window's upper end, is therefore no sign that it's stable. In the other limit, if its carbon can also become graphite with no barrier, which may be too easy, the precursor alone first goes on depositing at 200 °C in rev-vdW-DF2. Only bare C atoms and chains become graphite, so any other fragments can jam the face, and delay that by over 100 K. Near or below the simulated amounts of O*, DFT's layers rebuild the face or react, so their saturation is unsure, and a real face may go on reacting.", "rev-vdW-DF2": 125.0, "r²SCAN+rVV10": 0.0, "optB88-vdW": 100.0, "RPBE": 0.0}, {"member": "chd", "note": "The precursor's carbon has no sink in the model's main runs, so any that stays shuts the face, and limits the growth by assumption. A lack of deposition by the precursor alone, or a window's upper end, is therefore no sign that it's stable. In the other limit, if its carbon can also become graphite with no barrier, which may be too easy, the precursor alone first goes on depositing at 200 °C in rev-vdW-DF2. Only bare C atoms and chains become graphite, so any other fragments can jam the face, and delay that by over 100 K. ", "rev-vdW-DF2": 0.0, "r²SCAN+rVV10": 0.0, "optB88-vdW": 0.0, "RPBE": 0.0}], "agreement": {"margin": 25.0, "all methods but RPBE": {"on_each_member's_sign": {"agree": 0, "disagree": 0, "too_close_to_tell": 23}, "on_each_pair's_order": {"agree": 0, "disagree": 0, "too_close_to_tell": 253}}, "all methods": {"on_each_member's_sign": {"agree": 0, "disagree": 0, "too_close_to_tell": 23}, "on_each_pair's_order": {"agree": 0, "disagree": 0, "too_close_to_tell": 253}}, "r²SCAN+rVV10 against rev-vdW-DF2": {"on_each_member's_sign": {"agree": 0, "disagree": 0, "too_close_to_tell": 23}, "on_each_pair's_order": {"agree": 0, "disagree": 0, "too_close_to_tell": 253}, "mean_difference": -15.2, "mean_absolute_difference_as_percent_of_the_mean_size": null, "mean_absolute_difference_in_changes_between_members_as_percent_of_their_mean_size": 107.9}, "optB88-vdW against rev-vdW-DF2": {"on_each_member's_sign": {"agree": 2, "disagree": 0, "too_close_to_tell": 21}, "on_each_pair's_order": {"agree": 42, "disagree": 0, "too_close_to_tell": 211}, "mean_difference": 3.26, "mean_absolute_difference_as_percent_of_the_mean_size": null, "mean_absolute_difference_in_changes_between_members_as_percent_of_their_mean_size": 47.1}, "RPBE against rev-vdW-DF2": {"on_each_member's_sign": {"agree": 0, "disagree": 0, "too_close_to_tell": 23}, "on_each_pair's_order": {"agree": 0, "disagree": 0, "too_close_to_tell": 253}, "mean_difference": -16.3, "mean_absolute_difference_as_percent_of_the_mean_size": null, "mean_absolute_difference_in_changes_between_members_as_percent_of_their_mean_size": 100.0}}}]}